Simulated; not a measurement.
{"reaction": "SiHCl3 + Si2H6 → SiH2Cl2 + SiH3SiH2Cl", "what": "Exchange of ligands in the gas: Cl on Si changes places with H on the Si of Si2H6.", "about": "One reaction of two uncharged molecules in the gas. The first is a precursor for atomic layer or chemical vapour deposition, a fragment of one or the product of its earlier exchanges, and the other a co-reactant, etchant, by-product or radical that it may meet. Such reactions run where doses overlap, and are only analogues of those on a surface. The reaction was listed by rule, so the same pair may react faster in another way, and its molecules may never have been made. Each is taken as a monomer, though some, such as BH3 and many of Al's, dimerise. Formulas show which atoms are joined, and no multiple bonds.", "method": {"program": "PySCF 2.15.1, in Gaussian basis sets with density fitting. Elements beyond Kr have scalar-relativistic core potentials, and lighter ones no relativity.", "search": "The learned potential OrbMol-v2 searched each molecule's shapes, conformers and spins. It sought the path from random guesses with the bonds half made, and by drawing the free molecules together, and followed each saddle down on both sides. Isomers of one complex are taken to interconvert freely.", "structures": "The lowest few forms of each molecule and the lowest path's saddles were relaxed in ωB97X-D3(BJ), in def2-TZVP with def2-SVP on C and H. So were that path's intermediates, and the reactants' complex and the deepest one where the potential binds them by over 34 kJ/mol, in one whole spin. That functional also gave the harmonic vibrations (by finite differences), the dipoles, the Mayer bond orders and the Hirshfeld charges, whose free atoms are spherical, spin-restricted Hartree–Fock ones.", "energies": "Single points on those structures in def2-TZVPD, with no counterpoise correction. ωB97M-V is the main method, and each molecule has the spin that is lowest in it. Open shells are unrestricted, and so is a singlet saddle, pair's complex or molecule with a partly filled d shell, where ωB97X-D3(BJ) finds that lower. Those states were tested for stability only in that functional, from which the others start. The d⁰ molecules of Cr, Ru and Os were tested too, unless a doubt says otherwise, but are taken as open shells only where all four functionals prefer that by 8 kJ/mol or more, since exact exchange favours it. Other singlet molecules are restricted and untested. r²SCAN has no exact exchange, and usually puts barriers too low. Spin–orbit coupling is left out, but for the levels of free O, OH and halogen atoms, which are from separate first-order PBE0 runs in our DFT code.", "CCSD(T)": "On restricted Hartree–Fock orbitals with a frozen core, in def2-TZVPP, plus MP2's change on going to def2-QZVPP. It isn't extrapolated to a complete basis. Transition metals' outer s and p shells, and the d shells of Ga to Br and In to I, are correlated in these valence bases with no counterpoise correction, which overbinds their saddles and complexes (by up to 26 kJ/mol, or 39%, in a few tests in MP2).", "thermal_terms": "Ideal gases at 1 bar, of rigid rotors with unscaled harmonic vibrations, each in one conformer. The entropy of modes under about 100 cm⁻¹ is damped by Grimme's formula. All the methods share these terms.", "rates": "Transition-state theory from the free reactants over each saddle, with Eckart's tunnelling. That is in series with their meeting, as hard spheres 5 Å across, and with the products' parting, by detailed balance with such a meeting (or for a single product, with its falling apart at kT/h). They're forward rates, in the limit of high pressure, with any complex in a steady state. An error of 10 kJ/mol changes one eightfold at 300 °C. The shared entropies' error can be tenfold too, and isn't in the spread."}, "known_errors": ["Against measurements on small molecules, ωB97M-V missed three of our five marks. Its reaction enthalpies are off by 7 kJ/mol on average (8%) in 27 cases with no transition metal, which passed, and by 20 (24%) in 14 with one, which missed. Its 16 rates of abstraction are off threefold on average, which passed. Its 12 other rates are off twentyfold, and their changes between like cases by 106%, which missed. The worst are its only two of transition metals: Ti(NMe2)4 with NH3 is ten million times too slow, for no known reason, and Fe(CO)4 with H2, which changes spin, 20,000 times too fast. Its 20 activation energies are off by 7 kJ/mol (42%), which missed. In that order CCSD(T), which lacks that Ti case, is off by 6%, 16%, elevenfold, eightfold and 21%. Four more cases have no calculated rate. Nearly all the rates are of silanes and germanes, and none is of Mo, W, Ru, Rh or Ir, nor of an exchange between centres, a silylation, an addition to an oxo or a transfer of O.", "In 47 random cases with a rate, most of them small, a separate search from other random starts gave one over ten times higher in 1 (2%), by 300,000 times, and over ten times lower in 2.", "DFT refines only the potential's lowest saddle for a stage, unless that fails. "], "molecules": {"SiHCl3": {"spin": "singlet", "reacting_bonds": ["Si–Cl 2.03 Å, order 1.22"], "charges_e": ["Si +0.35"], "dipole_D": 0.83, "symmetry_number": 3}, "Si2H6": {"spin": "singlet", "reacting_bonds": ["Si–H 1.49 Å, order 0.95"], "charges_e": ["Si +0.20"], "dipole_D": 0.0, "symmetry_number": 6}, "SiH2Cl2": {"spin": "singlet", "reacting_bonds": ["Si–H 1.47 Å, order 0.94"], "charges_e": ["Si +0.35"], "dipole_D": 1.23, "symmetry_number": 2}, "SiH3SiH2Cl": {"spin": "singlet", "reacting_bonds": ["Si–Cl 2.06 Å, order 1.11"], "charges_e": ["Si +0.25"], "dipole_D": 1.44, "symmetry_number": 1}}, "reaction_enthalpy_at_298_K_kJ_mol": {"ωB97M-V": 9.0, "PW6B95-D3(BJ)": 8.2, "PBE0-D3(BJ)": 8.8, "r²SCAN-D4": 10.7, "CCSD(T)": 8.7, "range": "2.5 kJ/mol, 28% of their mean size", "signs": "agree"}, "of_which_zero_point_kJ_mol": 2.2, "reaction_entropy_at_298_K_J_mol_K": 20.4, "ωB97M-V_reaction_free_energy_at_1_bar_kJ_mol": {"100 °C": 1.6, "200 °C": -0.1, "300 °C": -1.8, "400 °C": -3.4}, "paths": [{"whole_spin": "singlet", "tries": 192, "path": "The lowest found. A lower one may exist.", "stages": [{"saddle_between": "the reactants' complex and the products' complex, by descents in DFT", "imaginary_mode_cm-1": "226i", "enthalpy_over_the_free_reactants_at_298_K_kJ_mol": {"ωB97M-V": 178.8, "PW6B95-D3(BJ)": 167.1, "PBE0-D3(BJ)": 164.5, "r²SCAN-D4": 171.2, "CCSD(T)": 189.5, "range": "25.0 kJ/mol, 14% of their mean size", "signs": "agree"}, "of_which_zero_point_kJ_mol": 4.4, "entropy_at_298_K_J_mol_K": -149.8, "parting": ["Si–Cl 2.44 Å, order 0.55", "Si–H 1.68 Å, order 0.40"], "forming": ["Si–H 1.56 Å, order 0.54", "Si–Cl 2.46 Å, order 0.51"], "other_bonds_between_the_two": ["Si–Si 2.96 Å, order 0.19"], "charge_on_the_first_reactants_atoms_e": -0.1, "structure_Å": "Cl 0.00 0.00 0.00; Si 0.51 0.54 1.95; H 0.45 2.00 1.83; Cl 1.84 1.03 3.94; Cl -0.87 -0.45 3.05; Si 3.10 -0.69 2.72; H 4.22 0.27 2.70; H 1.80 -0.30 1.73; H 3.34 -1.56 1.51; Si 2.67 -2.06 4.54; H 3.13 -1.37 5.77; H 1.22 -2.32 4.59; H 3.40 -3.35 4.37"}]}], "rates": {"°C": [100, 200, 300, 400], "log10_rate_constant_cm3_per_molecule_and_s": {"ωB97M-V": [-39.3, -34.0, -30.4, -27.9], "PW6B95-D3(BJ)": [-37.7, -32.7, -29.4, -27.0], "PBE0-D3(BJ)": [-37.3, -32.4, -29.1, -26.8], "r²SCAN-D4": [-38.3, -33.1, -29.7, -27.3], "CCSD(T)": [-40.8, -35.1, -31.4, -28.8], "range": [3.5, 2.7, 2.3, 2.0]}, "ωB97M-V_log10_chance_per_collision": [-29.9, -24.5, -21.1, -18.6], "ωB97M-V_limited_at_300_°C_by": "a saddle", "ωB97M-V_tunnelling_factor_at_the_highest_saddle": [1.0, 1.0, 1.0, 1.0]}, "run_times": ["search over shapes, conformers and spins, with the learned potential OrbMol-v2, 4 runs (5 to 8 atoms): 12 to 16 s each on 4 vCPUs (AMD EPYC, Intel Xeon).", "ωB97X-D3(BJ) relaxations and vibrations, and single points in four functionals, in PySCF (5 atoms): 83 s on 8 vCPUs (Intel Xeon).", "ωB97X-D3(BJ) relaxations and vibrations, and single points in four functionals, in PySCF, 3 runs (5 to 8 atoms): 60 to 114 s each on 4 vCPUs (AMD EPYC, Intel Xeon).", "search for a reaction's path, with the learned potential OrbMol-v2, 2 runs (13 atoms): 275 to 331 s each on 16 vCPUs (AMD EPYC, Intel Xeon).", "ωB97X-D3(BJ) saddle search and vibrations, and single points in four functionals, in PySCF (13 atoms): 1,707 s on 8 vCPUs (AMD EPYC).", "CCSD(T) in a triple-zeta basis, and MP2 in that and a quadruple-zeta one, in PySCF (13 atoms): 1,105 s on 16 vCPUs (AMD EPYC).", "CCSD(T) in a triple-zeta basis, and MP2 in that and a quadruple-zeta one, in PySCF, 4 runs (5 to 8 atoms): 59 to 179 s each on 4 vCPUs (AMD EPYC)."]}